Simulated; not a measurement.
{"material": "amorphous Ge₃₂Ga₉Se₅₉", "family": "chalcogenide glasses", "design": {"Ge": 32, "As": 0, "Sb": 0, "Si": 0, "Ga": 9, "chalcogens": {"Se": 100}}, "nominal_atomic_percent": {"Ge": 32, "Ga": 9, "Se": 59.0}, "method": "One small cell of this glass, which a learned potential quenched from the melt. r²SCAN-D3 in the DFT code relaxed the atoms without spin, in a cell whose volume the potential had set, and HSE06 was run on the result. A gap lies between a cell's highest filled and lowest empty levels at Γ. The gap without tail states leaves about four orbitals per hundred atoms out of each band. The formation energy is from the elements' crystals, with no correction. The quench is many orders of magnitude faster than any real melt's, and the glass has no hydrogen or pores, so a deposited film may be denser or lighter. This composition may crystallise or unmix when it is really melted. In tests r²SCAN-D3 lowered the potential's resting cells by 20 to 75 meV/atom, so the potential's structures are approximate.", "check_against_measurements": "None of these values has been checked against measurements.", "atoms_in_the_cell": {"Ga": 8, "Ge": 26, "Se": 48}, "shows_crystalline_order": false, "formation_energy_ev_per_atom": -0.261, "r2scan_gap_ev": 0.641, "r2scan_gap_without_tail_states_ev": 1.625, "hse06_gap_ev": 0.944, "hse06_gap_without_tail_states_ev": 2.095, "relaxation": {"converged": true, "steps": 7, "energy_change_ev": -1.686, "largest_force_left_ev_per_angstrom": 0.047}, "structure_from_the_learned_potential": {"cubic_cell_side_angstrom": 13.189, "positions_angstrom": {"Ga": [[0.956, 7.309, 0.642], [2.721, 9.986, 0.571], [7.554, 5.021, 1.974], [6.843, 7.901, 6.008], [0.015, 1.311, 12.305], [5.069, 10.749, 11.219], [8.476, 12.097, 9.993], [10.015, 12.661, 0.597]], "Ge": [[4.338, 10.171, 7.701], [9.017, 5.89, 12.223], [6.163, 4.297, 6.804], [12.223, 10.542, 0.138], [5.196, 12.521, 7.584], [12.369, 7.527, 10.647], [6.275, 11.266, 2.118], [2.018, 1.343, 9.197], [12.042, 2.147, 7.986], [6.103, 7.685, 0.476], [3.169, 13.045, 1.799], [10.143, 2.694, 1.929], [5.637, 1.201, 3.578], [2.215, 7.858, 6.822], [11.094, 1.251, 10.167], [0.584, 6.493, 4.147], [6.006, 4.593, 11.705], [13.067, 3.986, 1.537], [6.443, 3.453, 4.449], [2.422, 3.991, 11.729], [8.102, 10.679, 5.226], [10.925, 12.128, 6.887], [2.242, 9.034, 10.249], [5.201, 3.457, 9.643], [12.121, 4.081, 5.03], [9.857, 9.181, 8.665]], "Se": [[8.581, 7.095, 1.237], [7.841, 3.699, 13.084], [7.732, 8.736, 3.934], [12.732, 9.901, 11.064], [1.208, 6.815, 9.626], [2.947, 11.547, 11.981], [5.452, 5.127, 3.105], [11.471, 6.052, 3.82], [3.302, 1.107, 3.922], [3.141, 0.591, 7.245], [7.758, 9.766, 7.474], [12.763, 0.386, 6.528], [5.6, 0.395, 1.199], [3.049, 7.851, 12.719], [0.361, 13.142, 10.304], [10.529, 6.948, 9.191], [1.847, 5.693, 2.271], [4.131, 4.826, 8.006], [0.856, 3.325, 8.643], [6.802, 6.824, 11.293], [11.637, 2.984, 11.725], [1.085, 4.815, 5.74], [4.248, 4.623, 0.058], [12.231, 6.417, 12.742], [3.874, 10.615, 2.594], [9.088, 9.954, 10.706], [4.526, 8.647, 5.825], [9.133, 0.464, 11.743], [7.787, 6.009, 7.047], [6.078, 12.631, 10.056], [9.143, 0.055, 7.959], [12.508, 12.882, 0.808], [8.801, 3.954, 3.79], [6.364, 12.434, 5.07], [11.82, 10.155, 7.817], [1.646, 2.443, 0.458], [10.008, 10.263, 0.79], [6.875, 2.505, 8.263], [6.605, 10.084, 12.983], [1.938, 10.197, 7.881], [0.509, 9.502, 1.712], [3.723, 1.862, 10.838], [4.869, 8.84, 9.666], [12.408, 2.301, 3.456], [10.619, 3.639, 6.785], [0.998, 8.66, 4.845], [10.259, 11.475, 4.705], [9.026, 0.605, 2.418]]}}, "structure_relaxed_by_dft": {"cubic_cell_side_angstrom": 13.189, "positions_angstrom": {"Ga": [[0.963, 7.374, 0.548], [2.871, 9.963, 0.591], [7.584, 5.104, 2.038], [6.827, 7.872, 5.843], [0.045, 1.318, 12.266], [5.036, 10.726, 11.268], [8.403, 12.123, 10.151], [9.848, 12.622, 0.598]], "Ge": [[4.385, 10.265, 7.696], [9.027, 5.791, 12.18], [6.399, 4.187, 6.859], [12.164, 10.479, 0.139], [5.53, 12.547, 7.7], [12.283, 7.694, 10.636], [6.269, 11.275, 2.035], [2.226, 1.381, 9.11], [12.179, 1.966, 8.072], [6.172, 7.696, 0.485], [3.07, 12.997, 1.911], [10.072, 2.609, 2.03], [5.677, 1.119, 3.416], [2.173, 7.87, 6.848], [11.267, 0.817, 10.141], [0.405, 6.539, 4.17], [5.918, 4.643, 11.896], [12.904, 3.987, 1.442], [6.485, 3.36, 4.411], [2.292, 4.054, 11.824], [8.181, 10.733, 5.029], [10.957, 12.032, 6.907], [2.111, 9.279, 10.236], [5.339, 3.543, 9.743], [12.115, 4.074, 5.068], [9.749, 9.134, 8.642]], "Se": [[8.678, 7.04, 1.168], [7.736, 3.667, 13.158], [7.706, 8.793, 3.763], [12.493, 10.098, 11.001], [1.002, 7.065, 9.446], [3.039, 11.675, 12.165], [5.572, 5.287, 3.325], [11.294, 6.023, 3.926], [3.409, 1.185, 3.968], [3.38, 0.565, 7.271], [7.764, 9.762, 7.265], [12.885, 0.163, 6.598], [5.466, 0.377, 1.08], [3.008, 7.861, 12.593], [0.653, 13.171, 10.309], [10.401, 6.939, 9.288], [1.595, 5.729, 2.222], [4.351, 4.809, 8.012], [1.016, 3.251, 8.406], [6.758, 6.793, 11.309], [11.611, 2.85, 11.565], [1.069, 4.881, 5.72], [4.18, 4.535, 0.202], [12.116, 6.614, 12.734], [3.966, 10.513, 2.662], [8.879, 9.854, 10.652], [4.592, 8.741, 5.808], [8.754, 0.423, 11.954], [7.89, 6.04, 6.896], [5.985, 12.667, 10.171], [9.092, 13.045, 7.964], [12.372, 12.828, 0.67], [8.809, 3.937, 3.79], [6.468, 12.521, 4.975], [11.727, 9.916, 7.708], [1.607, 2.45, 0.504], [10.012, 10.241, 1.005], [7.172, 2.641, 8.566], [6.64, 10.079, 12.977], [1.978, 10.275, 7.608], [0.595, 9.575, 1.65], [3.739, 2.077, 10.871], [4.744, 8.898, 9.692], [12.454, 2.361, 3.429], [10.732, 3.464, 6.855], [0.9, 8.667, 4.887], [10.373, 11.487, 4.678], [8.941, 0.58, 2.478]]}}, "run_times": ["a learned potential's quench at 0.5 K/ps in LAMMPS, 4 melts to a run, 4 runs (400 atoms): 9,061 to 9,252 s each on 4 vCPUs (AMD EPYC).", "a learned potential's quench of 6 small cells in LAMMPS (82 atoms): 373 s on 4 vCPUs (AMD EPYC).", "r²SCAN-D3 relaxation, 6 runs (77 to 82 atoms): 92 to 329 s each on 16 vCPUs (AMD EPYC, Intel Xeon).", "r²SCAN-D3 single point, 6 runs (77 to 82 atoms): 9 to 16 s each on 16 vCPUs (AMD EPYC).", "HSE06 single point, 6 runs (77 to 82 atoms): 28 to 50 s each on 16 vCPUs (AMD EPYC, Intel Xeon)."]}